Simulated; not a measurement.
{"subject": "Diffusion of S in place of Co, with one Co vacancy, along the Σ11 (113)[1-10] symmetric tilt boundary of CoSi2 (fluorite)", "series": ["Vacancies, alone or with a guest, diffusing along the Σ11 (113)[1-10] symmetric tilt boundary of CoSi2 (fluorite), in which the moving element changes", "Diffusion of S in place of Co, with one Co vacancy, along grain boundaries of CoSi2 (fluorite), in which the boundary changes"], "method": "Plane-wave PAW r²SCAN, at a cutoff of 510 eV, with no spin–orbit coupling, zero-point energy, tunnelling or entropy. The periodic cell has 180 sites and one defect, 8.4 Å from its images. Its size is fixed, as are the atoms at its second boundary, 12.1 Å away. The perfect crystal's cell has 96 sites, and meshes that are about as dense. The perfect crystal's lowest form was also relaxed in r²SCAN in a cell of 324 sites. That changes its lowest energy by -0.11 eV in r²SCAN, and the segregation energies count from there. PBEsol and RPBE take r²SCAN's change. The perfect crystal's barriers are still the smaller cell's. A learned potential proposed the defect's forms and the hops between them, some of several atoms at once, within about 4.5 Å of the boundary. An optimiser of ours then relaxed on r²SCAN's forces the forms that might be lowest, and the forms and saddles of the lowest routes, aiming at 0.03 eV/Å, on 4 k-points and with a Gaussian smearing of 0.25 eV. Those runs had no spin. It passed by those of the host's hops that the potential, corrected by the case's DFT results, put about 0.3 eV or more under their route's top. For some lesser hop it found only a path that stays under the route's top, and no saddle. Hops in which atoms pass from site to site in a ring round the cell, or that take an antisite about half its width from the rest of the defect, were left out. Each relaxed hop was traced from end to end, in steps that move no atom by more than about 1 Å, so a short one may have no points but its ends and its top. No frequencies were calculated. Each energy is a single point on 25 k-points, with a search for lower electronic states, extrapolated from a smearing of 0.15 eV. There the program solves a few k-points and interpolates to the rest, and the search's trials take a coarser mesh. The other methods are such single points on r²SCAN's deciding structures, on 25 k-points, scaled to their own volume of CoSi2: PBEsol (390 eV, lengths × 0.9993) and RPBE (390 eV, lengths × 1.0144). Lengths, charges and moments are r²SCAN's. A route is a chain of hops that carries S on without end, at least partly along the named direction, and its migration barrier is its highest point over that defect's lowest form. A guest and its vacancy or extra atom travel together, within about half the cell's width, so routes on which they part are left out. Of the host's atoms only Co was sent from site to site, so forms and routes with antisites weren't sought, though any that turned up count. They could raise or lower the barrier. Each migration barrier counts from the lowest state in its own cell, so where the boundary binds the mover it can have a higher one than the crystal and still carry more.", "known_errors": "In random cases without a gap, a second search, twice as hard and on another potential, changed the easiest direction's value by 0.03 eV on average (2% of the mean value), and by over 0.1 eV in 4 of 32, and the other direction's by 0.02 eV on average (1% of the mean value), and by over 0.1 eV in 3 of 32. In tests, mostly of metals' grain boundaries, a new search in a cell of about twice the area changed the easiest direction's value by 0.15 eV on average (8% of the mean value), and by over 0.1 eV in 7 of 12, and the other direction's by 0.13 eV on average (6% of the mean value), and by over 0.1 eV in 3 of 11. One ordered boundary or interface at 0 K isn't a real one, which is more disordered and has many routes. ", "lab_check": "Too few measurements could be compared to pass or fail our migration barriers in conducting compounds. The mean error of r²SCAN was 1.56 eV for 3 loosely measured activation energies of guests in films of TiN (205% of their size, with all of ours too high). Such measurements disagree widely, and a film may have open gaps between its grains.", "clean_boundary": {"method": "r²SCAN", "crystal": "fluorite", "sigma": 11, "disorientation_deg": 50.48, "energy_J_m2": 1.024, "excess_volume_A": 0.06, "roomiest_hole_radius_A": 2.29, "roomiest_hole_radius_in_the_bulk_A": 2.3, "repeat_in_coincidence_cells": 2, "found_by": "A search of 2,272 trials on interatomic potentials, ranked by the learned PET-MAD, varied the grains' slide, the boundary's number of atoms and its repeat, at the crystal's composition. r²SCAN relaxed the lowest candidates, and this is the lowest of those that ended soundly, or the simplest that ties with it."}, "doubts": ["At the boundary a lone Co vacancy's lowest route passes through antisites in r²SCAN. Those weren't sought systematically beside the guest, so the guest's barrier may be too high, and its values don't compare with that vacancy's.", "Some of these results are doubtful; see the notes after them."], "in_the_perfect_crystal": [{"defect": "S in place of Co, with one Co vacancy", "searched": {"PET-MAD": {"starts": 104, "forms": 58, "paths": 226}, "r²SCAN": {"forms": 4, "paths": 3, "further_tops_looked_at": 1}}, "forms": [{"form": "A", "S": {"neighbours_A": {"Si": [2.38, 2.38, 2.48, 2.49, 2.49, 2.49, 2.68, 2.69]}, "next_atom_beyond_those_A": 3.6, "Voronoi_volume_A3": 13.7, "from_the_nearest_Co_site_A": 0.21, "Bader_charge_e": -1.47}, "emptiest_Co_site_before_it_was_emptied": {"neighbours_A": {"Si": [2.3, 2.3, 2.3, 2.3, 2.3, 2.3, 2.3, 2.3]}, "next_atom_beyond_those_A": 3.76, "Voronoi_volume_A3": 10.6}, "nearest_atom_to_that_site_now_A": 1.99, "S_to_that_A": 3.97, "over_the_lowest_form_eV": {"r²SCAN": 0.0}}, {"form": "B", "S": {"neighbours_A": {"Co": [2.28, 2.28], "Si": [2.39, 2.4, 2.64, 2.73]}, "next_atom_beyond_those_A": 2.93, "Voronoi_volume_A3": 15.7, "from_the_nearest_Co_site_A": 1.8, "Bader_charge_e": -0.95}, "antisites": ["S on Si, 2.3 Å from the empty site", "Si on Co, 3.8 Å from the empty site"], "element_of_the_empty_site": "Co", "emptiest_Co_site_before_it_was_emptied": {"neighbours_A": {"Si": [2.3, 2.3, 2.3, 2.3, 2.3, 2.3, 2.3, 2.3]}, "next_atom_beyond_those_A": 3.76, "Voronoi_volume_A3": 10.6}, "nearest_atom_to_that_site_now_A": 0.05, "S_to_that_A": 2.73, "host_atoms_well_off_their_sites": 1, "over_the_lowest_form_eV": {"r²SCAN": 0.58}}, {"form": "C", "S": {"neighbours_A": {"Co": [2.18], "Si": [2.39, 2.43, 2.44, 2.47, 2.49, 2.51, 2.65]}, "next_atom_beyond_those_A": 3.65, "Voronoi_volume_A3": 12.7, "from_the_nearest_Co_site_A": 0.07, "Bader_charge_e": -1.42}, "antisites": ["Co on Si, 2.3 Å from the empty site", "Si on Co, 3.8 Å from the empty site"], "element_of_the_empty_site": "Co", "emptiest_Co_site_before_it_was_emptied": {"neighbours_A": {"Si": [2.3, 2.3, 2.3, 2.3, 2.3, 2.3, 2.3, 2.3]}, "next_atom_beyond_those_A": 3.76, "Voronoi_volume_A3": 10.6}, "nearest_atom_to_that_site_now_A": 0.11, "S_to_that_A": 3.72, "host_atoms_well_off_their_sites": 2, "over_the_lowest_form_eV": {"r²SCAN": 2.02}}], "main_hops": [{"hop": 1, "between_forms": ["C", "A"], "atoms_that_move_A": [["Co", 2.1], ["Si", 1.91]], "Co_at_the_top": {"neighbours_A": {"S": [2.27], "Si": [2.29, 2.3, 2.31, 2.38], "Co": [2.66]}, "next_atom_beyond_those_A": 3.21, "Voronoi_volume_A3": 14.5, "Bader_charge_e": -0.18}, "top_over_its_two_ends_eV": {"r²SCAN": [0.37, 2.39]}, "top_over_the_lowest_form_eV": {"r²SCAN": 2.39}}, {"hop": 2, "between_forms": ["B", "C"], "atoms_that_move_A": [["Co", 2.07], ["S", 1.73]], "S_at_the_top": {"neighbours_A": {"Co": [2.27], "Si": [2.37, 2.37, 2.39, 2.56, 2.62, 2.68, 2.83]}, "next_atom_beyond_those_A": 3.34, "Voronoi_volume_A3": 13.7, "Bader_charge_e": -1.32}, "top_over_its_two_ends_eV": {"r²SCAN": [1.8, 0.37]}, "top_over_the_lowest_form_eV": {"r²SCAN": 2.39}}, {"hop": 3, "between_forms": ["C", "C"], "atoms_that_move_A": [["Si", 1.82], ["Si", 1.82]], "Si_at_the_top": {"neighbours_A": {"Co": [2.21], "Si": [2.33, 2.34, 2.49, 2.5, 2.62, 2.75]}, "next_atom_beyond_those_A": 3.04, "Voronoi_volume_A3": 14.1, "Bader_charge_e": -0.12}, "top_over_its_two_ends_eV": {"r²SCAN": [0.39, 0.39]}, "top_over_the_lowest_form_eV": {"r²SCAN": 2.41}}], "lowest_route_in_any_direction": {"hops_in_a_repeat": 10, "repeat_A": 3.76, "highest_hop": 3, "migration_barrier_eV": {"r²SCAN": 2.41, "PBEsol": 2.35, "RPBE": 2.1}}}], "at_the_boundary": [{"defect": "S in place of Co, with one Co vacancy", "searched": {"PET-MAD": {"starts": 651, "forms": 498, "paths": 314}, "r²SCAN": {"forms": 39, "paths": 34, "further_tops_looked_at": 13}}, "forms": [{"form": "A", "S": {"height_A": 0.05, "neighbours_A": {"Si": [2.18, 2.18], "Co": [2.23, 2.25]}, "next_atom_beyond_those_A": 2.73, "Voronoi_volume_A3": 14.1, "from_the_nearest_Co_site_A": 1.62}, "emptiest_Co_site_before_it_was_emptied": {"height_A": 1.31, "neighbours_A": {"Si": [2.29, 2.31, 2.32, 2.34, 2.35, 2.39, 2.47], "Co": [2.54, 2.62, 2.64, 2.73, 2.73]}, "next_atom_beyond_those_A": 3.49, "Voronoi_volume_A3": 10.9}, "nearest_atom_to_that_site_now_A": 2.15, "S_to_that_A": 5.71, "over_the_lowest_form_eV": {"r²SCAN": 0.0}}, {"form": "B", "S": {"height_A": 0.05, "neighbours_A": {"Si": [2.17, 2.19], "Co": [2.25]}, "next_atom_beyond_those_A": 2.59, "Voronoi_volume_A3": 16.3, "from_the_nearest_Co_site_A": 1.65, "moment_muB": 0.0}, "emptiest_Co_site_before_it_was_emptied": {"height_A": 0.07, "neighbours_A": {"Si": [2.4, 2.42, 2.42, 2.43, 2.44, 2.46, 2.53, 2.55, 2.64], "Co": [2.73]}, "next_atom_beyond_those_A": 3.63, "Voronoi_volume_A3": 12.2}, "nearest_atom_to_that_site_now_A": 1.78, "S_to_that_A": 1.78, "over_the_lowest_form_eV": {"r²SCAN": 1.15}}, {"form": "C", "S": {"height_A": 0.45, "neighbours_A": {"Si": [2.12, 2.21]}, "next_atom_beyond_those_A": 2.57, "Voronoi_volume_A3": 17.5, "from_the_nearest_Co_site_A": 0.91}, "emptiest_Co_site_before_it_was_emptied": {"height_A": 1.31, "neighbours_A": {"Si": [2.29, 2.31, 2.32, 2.34, 2.35, 2.39, 2.47], "Co": [2.54, 2.62, 2.64, 2.73, 2.73]}, "next_atom_beyond_those_A": 3.49, "Voronoi_volume_A3": 10.9}, "nearest_atom_to_that_site_now_A": 2.23, "S_to_that_A": 2.79, "over_the_lowest_form_eV": {"r²SCAN": 1.32}}, {"form": "D", "S": {"height_A": 0.06, "neighbours_A": {"Si": [2.18, 2.19], "Co": [2.27, 2.3]}, "next_atom_beyond_those_A": 2.76, "Voronoi_volume_A3": 14.7, "from_the_nearest_Co_site_A": 1.95, "moment_muB": 0.0}, "emptiest_Co_site_before_it_was_emptied": {"height_A": 0.07, "neighbours_A": {"Si": [2.4, 2.42, 2.42, 2.43, 2.44, 2.46, 2.53, 2.55, 2.64], "Co": [2.73]}, "next_atom_beyond_those_A": 3.63, "Voronoi_volume_A3": 12.2}, "nearest_atom_to_that_site_now_A": 2.39, "S_to_that_A": 5.54, "over_the_lowest_form_eV": {"r²SCAN": 2.01}}, {"form": "E", "S": {"height_A": 0.62, "neighbours_A": {"Si": [2.14, 2.33, 2.37], "Co": [2.22, 2.22]}, "next_atom_beyond_those_A": 2.76, "Voronoi_volume_A3": 13.9, "from_the_nearest_Co_site_A": 2.37}, "emptiest_Co_site_before_it_was_emptied": {"height_A": 1.31, "neighbours_A": {"Si": [2.29, 2.31, 2.32, 2.34, 2.35, 2.39, 2.47], "Co": [2.54, 2.62, 2.64, 2.73, 2.73]}, "next_atom_beyond_those_A": 3.49, "Voronoi_volume_A3": 10.9}, "nearest_atom_to_that_site_now_A": 2.07, "S_to_that_A": 5.5, "host_atoms_well_off_their_sites": 1, "over_the_lowest_form_eV": {"r²SCAN": 2.08}}, {"form": "F", "S": {"height_A": 0.17, "neighbours_A": {"Co": [2.04], "Si": [2.21, 2.22, 2.26]}, "next_atom_beyond_those_A": 2.84, "Voronoi_volume_A3": 14.0, "from_the_nearest_Co_site_A": 0.88}, "emptiest_Co_site_before_it_was_emptied": {"height_A": 1.31, "neighbours_A": {"Si": [2.29, 2.31, 2.32, 2.34, 2.35, 2.39, 2.47], "Co": [2.54, 2.62, 2.64, 2.73, 2.73]}, "next_atom_beyond_those_A": 3.49, "Voronoi_volume_A3": 10.9}, "nearest_atom_to_that_site_now_A": 1.86, "S_to_that_A": 4.06, "host_atoms_well_off_their_sites": 2, "over_the_lowest_form_eV": {"r²SCAN": 2.95}}, {"form": "G", "S": {"height_A": 0.42, "neighbours_A": {"Si": [2.08, 2.18]}, "next_atom_beyond_those_A": 2.7, "Voronoi_volume_A3": 17.9, "from_the_nearest_Co_site_A": 0.99}, "antisites": ["Co on Si, 2.5 Å from the empty site"], "atoms_between_sites": ["S", "Si"], "element_of_the_empty_site": "Co", "emptiest_Co_site_before_it_was_emptied": {"height_A": 1.31, "neighbours_A": {"Si": [2.29, 2.31, 2.32, 2.34, 2.35, 2.39, 2.47], "Co": [2.54, 2.62, 2.64, 2.73, 2.73]}, "next_atom_beyond_those_A": 3.49, "Voronoi_volume_A3": 10.9}, "nearest_atom_to_that_site_now_A": 2.14, "S_to_that_A": 5.63, "host_atoms_well_off_their_sites": 2, "over_the_lowest_form_eV": {"r²SCAN": 3.32}}], "main_hops": [{"hop": 1, "between_forms": ["D", "B"], "atoms_that_move_A": [["S", 3.82]], "S_at_the_top": {"height_A": 0.72, "neighbours_A": {"Co": [2.07], "Si": [2.14, 2.17, 2.39]}, "next_atom_beyond_those_A": 3.01, "Voronoi_volume_A3": 14.8, "moment_muB": -0.0}, "top_over_its_two_ends_eV": {"r²SCAN": [1.3, 2.16]}, "top_over_the_lowest_form_eV": {"r²SCAN": 3.31}}, {"hop": 2, "between_forms": ["G", "one that isn't listed"], "atoms_that_move_A": [["Co", 2.25], ["Si", 2.18]], "Co_at_the_top": {"height_A": 0.9, "neighbours_A": {"Si": [2.14, 2.17, 2.24, 2.3], "S": [2.31]}, "next_atom_beyond_those_A": 2.57, "Voronoi_volume_A3": 12.0}, "top_over_the_lowest_form_eV": {"r²SCAN": 4.23}}, {"hop": 3, "between_forms": ["F", "E"], "atoms_that_move_A": [["S", 2.59], ["Co", 1.15], ["Si", 0.88]], "S_at_the_top": {"height_A": 0.68, "neighbours_A": {"Co": [2.07], "Si": [2.16, 2.21, 2.25]}, "next_atom_beyond_those_A": 2.6, "Voronoi_volume_A3": 12.4}, "top_over_its_two_ends_eV": {"r²SCAN": [1.28, 2.15]}, "top_over_the_lowest_form_eV": {"r²SCAN": 4.23}}, {"hop": 4, "between_forms": ["G", "C"], "atoms_that_move_A": [["Co", 2.35], ["Si", 2.09], ["S", 0.89]], "S_at_the_top": {"height_A": 0.42, "neighbours_A": {"Si": [2.08, 2.2]}, "next_atom_beyond_those_A": 2.68, "Voronoi_volume_A3": 17.6}, "top_over_its_two_ends_eV": {"r²SCAN": [0.98, 2.98]}, "top_over_the_lowest_form_eV": {"r²SCAN": 4.3}}], "lowest_route_along_[1-10]": {"hops_in_a_repeat": 13, "repeat_A": {"[1-10]": 7.52, "[33-2]": 0.0}, "highest_hop": 1, "migration_barrier_eV": {"r²SCAN": 3.31, "PBEsol": 3.17, "RPBE": 2.88}}, "lowest_route_along_[33-2]": {"highest_hop": 4, "migration_barrier_eV": {"r²SCAN": 4.3, "PBEsol": 4.01, "RPBE": 3.63}}}], "result": {"in the perfect crystal": {"migration_barrier_eV": {"r²SCAN": 2.41, "PBEsol": 2.35, "RPBE": 2.1}}, "along [1-10]": {"migration_barrier_eV": {"r²SCAN": 3.31, "PBEsol": 3.17, "RPBE": 2.88}}, "along [33-2]": {"migration_barrier_eV": {"r²SCAN": 4.3, "PBEsol": 4.01, "RPBE": 3.63}}, "segregation_energy_eV_negative_if_bound": {"r²SCAN": -2.53, "PBEsol": -2.12, "RPBE": -2.16}, "easiest_top_over_the_lowest_state_in_the_perfect_crystal_eV": {"r²SCAN": 0.78, "PBEsol": 1.05, "RPBE": 0.72}, "easiest_direction_less_the_perfect_crystal_eV": {"r²SCAN": 0.9, "PBEsol": 0.83, "RPBE": 0.78}, "agreement": "The methods agree on the sign. In r²SCAN, PBEsol and RPBE the migration barrier is higher along the boundary. They span 0.12 eV, or 13% of the largest.", "with_the_segregation_energy_counted": {"about": "That difference plus the segregation energy is the change in the activation energy of the flux that this defect carries, while it's dilute and in equilibrium with the perfect crystal. A strongly bound one soon fills its sites, and then gains less. Another defect may carry more.", "easiest_direction_less_the_perfect_crystal_eV": {"r²SCAN": -1.63, "PBEsol": -1.29, "RPBE": -1.39}, "agreement": "The methods agree on the sign. In r²SCAN, PBEsol and RPBE that flux has a lower activation energy along the boundary. They span 0.34 eV, or 21% of the largest."}, "log10_rates": {"about": "The common logarithm of (kT/h) exp(−E/kT), per second, with that migration barrier as E. The prefactor is assumed, and entropies and correlation are left out, so it may be off by a few powers of ten. It's for a defect that is already there.", "at_100_C": {"easiest direction": {"r²SCAN": -31.8, "PBEsol": -29.9, "RPBE": -26.0, "spread": 5.8}, "perfect crystal": {"r²SCAN": -19.7, "PBEsol": -18.8, "RPBE": -15.5, "spread": 4.2}}, "at_400_C": {"easiest direction": {"r²SCAN": -11.6, "PBEsol": -10.6, "RPBE": -8.4, "spread": 3.2}, "perfect crystal": {"r²SCAN": -4.9, "PBEsol": -4.4, "RPBE": -2.6, "spread": 2.3}}}}, "structures": {"of": "S in place of Co, with one Co vacancy, at the boundary, relaxed in r²SCAN", "cell_A": [[9.3966, 6.233, 0.0], [-5.638, 6.233, 0.0], [0.0, 0.0, 24.167]], "boundary_at_z_A": 12.08, "symbols": "Si Si Si Si Si Si Si Si Si Si Si Si Si Si Si Si Si Si Si Si Co Co Co Co Co Co Si Si Si Si Si Si Si Si Si Si Si Si Si Si Si Si Si Si Si Si Si Si Si Si Si Si Si Si Si Si Si Si Si Si Si Si Si Si Si Si Si Si Si Si Si Si Si Si Si Si Si Si Si Si Si Si Si Si Si Si Si Si Si Si Si Si Si Si Si Si Si Si Si Si Si Si Si Si Si Si Si Si Si Si Si Si Si Si Si Si Si Si Si Si Si Si Si Si Si Si Co Co Co Co Co Co Co Co Co Co Co Co Co Co Co Co Co Co Co Co Co Co Co Co Co Co Co Co Co Co Co Co Co Co Co Co Co Co Co Co Co Co Co Co Co Co Co Co Co Co Co Co S", "lowest_form_A": [[5.77, 3.02, 0.04], [1.75, 3.0, 0.04], [3.74, 4.72, 1.1], [7.53, 4.78, 1.14], [3.75, 0.21, 1.38], [7.53, 0.15, 1.49], [1.9, 6.19, 22.57], [3.75, 0.09, 22.69], [7.52, 4.69, 23.04], [3.75, 4.53, 23.04], [7.65, 9.26, 0.04], [3.63, 9.23, 0.04], [5.62, 10.95, 1.1], [9.41, 11.02, 1.14], [5.63, 6.44, 1.38], [9.41, 6.39, 1.49], [3.78, 12.42, 22.57], [5.63, 6.33, 22.69], [9.4, 10.92, 23.04], [5.63, 10.76, 23.04], [7.51, 2.23, 22.85], [1.81, 0.6, 24.09], [5.7, 0.65, 24.14], [9.39, 8.46, 22.85], [3.69, 6.83, 24.09], [7.58, 6.89, 24.14], [5.64, 1.79, 2.29], [1.88, 1.76, 2.29], [3.77, 3.48, 3.27], [7.51, 3.48, 3.28], [1.88, 5.18, 4.05], [5.64, 5.18, 4.06], [1.88, 0.63, 4.73], [5.63, 0.63, 4.73], [3.75, 2.3, 5.54], [7.52, 2.31, 5.55], [1.88, 4.02, 6.42], [5.64, 4.03, 6.43], [3.78, 5.7, 7.24], [7.54, 5.71, 7.26], [7.52, 1.17, 7.9], [3.75, 1.16, 7.94], [1.87, 2.85, 8.72], [5.65, 2.86, 8.72], [7.53, 4.56, 9.75], [3.82, 4.54, 9.62], [7.57, 0.04, 10.26], [5.67, 6.15, 10.52], [1.88, 1.63, 10.92], [5.6, 1.58, 10.91], [3.93, 3.22, 12.05], [7.53, 3.27, 12.05], [5.6, 1.55, 13.18], [1.88, 1.6, 13.17], [5.67, 6.12, 13.57], [1.94, 6.24, 13.84], [3.82, 4.5, 14.47], [7.53, 4.52, 14.34], [5.65, 2.81, 15.37], [1.87, 2.8, 15.37], [7.52, 1.12, 16.18], [3.75, 1.1, 16.14], [7.54, 5.64, 16.83], [3.78, 5.62, 16.87], [5.64, 3.96, 17.66], [1.88, 3.94, 17.67], [7.52, 2.22, 18.53], [3.76, 2.21, 18.54], [5.64, 0.53, 19.34], [1.87, 0.53, 19.34], [1.88, 5.07, 20.05], [5.65, 5.07, 20.05], [7.51, 3.4, 20.77], [3.76, 3.36, 20.83], [1.95, 1.63, 21.77], [5.56, 1.65, 21.79], [7.52, 8.03, 2.28], [3.76, 8.0, 2.29], [5.64, 9.71, 3.27], [9.38, 9.71, 3.28], [3.76, 11.41, 4.05], [7.51, 11.42, 4.05], [3.77, 6.86, 4.73], [7.51, 6.87, 4.72], [5.64, 8.54, 5.54], [9.4, 8.54, 5.54], [3.76, 10.26, 6.45], [7.5, 10.26, 6.42], [5.61, 11.94, 7.25], [9.38, 11.94, 7.24], [9.39, 7.39, 7.95], [5.65, 7.39, 7.94], [3.76, 9.09, 8.73], [7.52, 9.09, 8.71], [9.32, 10.77, 9.62], [5.63, 10.79, 9.74], [9.42, 6.14, 10.59], [7.47, 12.41, 10.48], [3.8, 7.85, 10.92], [7.52, 7.82, 10.9], [5.67, 9.48, 12.05], [9.18, 9.44, 12.05], [7.52, 7.8, 13.18], [3.8, 7.82, 13.17], [7.47, 12.38, 13.61], [3.78, 12.35, 13.51], [5.63, 10.75, 14.35], [9.33, 10.73, 14.46], [7.52, 9.04, 15.38], [3.76, 9.04, 15.36], [9.4, 7.33, 16.12], [5.65, 7.33, 16.14], [9.38, 11.87, 16.85], [5.61, 11.86, 16.86], [7.5, 10.18, 17.66], [3.77, 10.19, 17.64], [9.4, 8.45, 18.53], [5.64, 8.44, 18.53], [7.52, 6.77, 19.34], [3.76, 6.76, 19.33], [3.75, 11.3, 20.05], [7.52, 11.3, 20.05], [9.39, 9.63, 20.77], [5.64, 9.59, 20.83], [3.83, 7.86, 21.77], [7.44, 7.88, 21.79], [5.64, 4.11, 2.03], [1.87, 4.04, 2.05], [3.76, 1.2, 3.45], [7.52, 1.2, 3.48], [3.76, 4.6, 5.24], [7.52, 4.61, 5.26], [1.87, 1.72, 6.74], [5.63, 1.73, 6.74], [5.68, 5.14, 8.49], [1.87, 5.12, 8.47], [7.52, 2.24, 10.0], [3.75, 2.29, 9.96], [7.54, 5.67, 12.04], [3.98, 5.66, 12.04], [3.75, 2.25, 14.14], [7.52, 2.21, 14.09], [5.68, 5.08, 15.6], [1.88, 5.07, 15.62], [5.63, 1.66, 17.34], [1.87, 1.65, 17.35], [7.53, 4.52, 18.82], [3.76, 4.5, 18.87], [3.76, 1.07, 20.6], [7.52, 1.08, 20.59], [1.85, 3.91, 22.08], [5.66, 3.96, 22.1], [7.52, 10.34, 2.03], [3.75, 10.27, 2.05], [5.64, 7.43, 3.45], [9.4, 7.43, 3.48], [5.63, 10.84, 5.24], [9.39, 10.84, 5.25], [3.77, 7.96, 6.74], [7.52, 7.96, 6.73], [7.48, 11.37, 8.47], [3.76, 11.37, 8.55], [9.4, 8.49, 9.97], [5.65, 8.5, 9.96], [9.09, 11.87, 12.04], [5.66, 11.88, 12.04], [5.65, 8.47, 14.13], [9.4, 8.46, 14.11], [7.48, 11.32, 15.62], [3.76, 11.31, 15.54], [7.53, 7.89, 17.34], [3.77, 7.89, 17.34], [9.39, 10.75, 18.83], [5.63, 10.74, 18.87], [5.64, 7.3, 20.6], [9.4, 7.31, 20.6], [3.73, 10.14, 22.09], [7.54, 10.2, 22.1], [1.83, 5.02, 12.04]], "top_of_the_easiest_route_A": [[5.77, 3.02, 0.04], [1.75, 3.0, 0.04], [3.74, 4.72, 1.1], [7.53, 4.78, 1.14], [3.75, 0.21, 1.38], [7.53, 0.15, 1.49], [1.9, 6.19, 22.57], [3.75, 0.09, 22.69], [7.52, 4.69, 23.04], [3.75, 4.53, 23.04], [7.65, 9.26, 0.04], [3.63, 9.23, 0.04], [5.62, 10.95, 1.1], [9.41, 11.02, 1.14], [5.63, 6.44, 1.38], [9.41, 6.39, 1.49], [3.78, 12.42, 22.57], [5.63, 6.33, 22.69], [9.4, 10.92, 23.04], [5.63, 10.76, 23.04], [7.51, 2.23, 22.85], [1.81, 0.6, 24.09], [5.7, 0.65, 24.14], [9.39, 8.46, 22.85], [3.69, 6.83, 24.09], [7.58, 6.89, 24.14], [5.65, 1.79, 2.28], [1.89, 1.76, 2.29], [3.77, 3.47, 3.26], [7.51, 3.46, 3.26], [1.9, 5.17, 4.04], [5.66, 5.18, 4.05], [1.9, 0.63, 4.71], [5.66, 0.62, 4.71], [3.79, 2.3, 5.52], [7.55, 2.3, 5.53], [1.9, 4.02, 6.44], [5.68, 3.99, 6.37], [3.78, 5.72, 7.2], [7.58, 5.71, 7.19], [7.56, 1.14, 7.97], [3.79, 1.09, 7.81], [1.9, 2.78, 8.71], [5.7, 2.8, 8.7], [7.5, 4.56, 9.58], [3.83, 4.26, 9.34], [7.57, -0.05, 10.6], [5.9, 6.27, 10.34], [1.88, 1.5, 10.89], [5.72, 1.45, 10.9], [3.79, 2.69, 12.03], [7.62, 3.37, 12.11], [5.63, 1.51, 13.21], [1.82, 1.55, 13.18], [5.56, 6.23, 13.66], [1.79, 6.25, 13.81], [3.68, 4.53, 14.47], [7.44, 4.63, 14.37], [5.57, 2.84, 15.39], [1.86, 2.82, 15.4], [7.49, 1.15, 16.16], [3.72, 1.11, 16.17], [7.48, 5.66, 16.85], [3.72, 5.65, 16.88], [5.61, 3.97, 17.67], [1.85, 3.94, 17.71], [7.49, 2.23, 18.54], [3.73, 2.22, 18.55], [5.63, 0.54, 19.35], [1.86, 0.54, 19.35], [1.85, 5.08, 20.06], [5.63, 5.08, 20.06], [7.5, 3.4, 20.78], [3.76, 3.36, 20.84], [1.94, 1.63, 21.78], [5.55, 1.65, 21.79], [7.52, 8.02, 2.28], [3.77, 7.99, 2.28], [5.66, 9.7, 3.26], [9.39, 9.71, 3.28], [3.79, 11.42, 4.03], [7.54, 11.42, 4.05], [3.78, 6.85, 4.71], [7.53, 6.87, 4.72], [5.66, 8.53, 5.53], [9.42, 8.54, 5.53], [3.79, 10.26, 6.41], [7.54, 10.26, 6.42], [5.66, 11.93, 7.22], [9.46, 11.91, 7.26], [9.41, 7.38, 7.92], [5.67, 7.4, 7.91], [3.79, 9.06, 8.67], [7.55, 9.09, 8.7], [9.42, 10.76, 9.69], [5.72, 10.8, 9.63], [9.37, 6.25, 10.5], [7.54, 12.21, 10.64], [3.78, 7.77, 10.95], [7.55, 7.96, 10.96], [5.58, 9.5, 12.13], [9.43, 9.39, 12.06], [7.5, 7.84, 13.21], [3.72, 7.99, 13.26], [7.48, 12.35, 13.61], [3.74, 12.39, 13.58], [5.59, 10.79, 14.41], [9.36, 10.76, 14.5], [7.5, 9.06, 15.41], [3.74, 9.07, 15.43], [9.37, 7.35, 16.15], [5.61, 7.35, 16.16], [9.33, 11.89, 16.89], [5.6, 11.87, 16.87], [7.48, 10.2, 17.68], [3.74, 10.21, 17.67], [9.38, 8.46, 18.55], [5.62, 8.45, 18.55], [7.51, 6.78, 19.34], [3.74, 6.77, 19.35], [3.74, 11.31, 20.06], [7.5, 11.31, 20.07], [9.38, 9.63, 20.78], [5.64, 9.59, 20.84], [3.83, 7.86, 21.78], [7.43, 7.88, 21.8], [5.64, 4.1, 2.02], [1.87, 4.04, 2.05], [3.78, 1.19, 3.44], [7.53, 1.2, 3.47], [3.77, 4.6, 5.24], [7.56, 4.6, 5.22], [1.9, 1.72, 6.72], [5.69, 1.7, 6.72], [5.69, 5.13, 8.38], [1.93, 5.11, 8.58], [7.57, 2.35, 10.0], [3.8, 1.96, 9.89], [7.62, 5.76, 12.03], [3.72, 2.19, 14.14], [7.45, 2.37, 14.16], [5.6, 5.11, 15.62], [1.81, 5.1, 15.7], [5.6, 1.68, 17.36], [1.85, 1.66, 17.36], [7.5, 4.53, 18.84], [3.74, 4.51, 18.88], [3.75, 1.08, 20.6], [7.51, 1.08, 20.6], [1.85, 3.91, 22.09], [5.66, 3.97, 22.1], [7.53, 10.34, 2.03], [3.75, 10.27, 2.04], [5.65, 7.43, 3.44], [9.41, 7.44, 3.47], [5.66, 10.84, 5.24], [9.43, 10.84, 5.25], [3.78, 7.95, 6.73], [7.54, 7.97, 6.73], [7.56, 11.36, 8.5], [3.8, 11.38, 8.5], [9.43, 8.51, 9.96], [5.64, 8.51, 9.99], [3.81, 10.21, 10.78], [12.88, 12.19, 12.47], [5.66, 11.86, 12.09], [5.64, 8.52, 14.17], [9.4, 8.51, 14.14], [7.46, 11.33, 15.61], [3.71, 11.35, 15.58], [7.5, 7.9, 17.36], [3.74, 7.9, 17.37], [9.36, 10.76, 18.86], [5.62, 10.75, 18.88], [5.63, 7.31, 20.6], [9.38, 7.32, 20.6], [3.73, 10.14, 22.09], [7.54, 10.2, 22.1], [4.55, 4.58, 11.36]]}, "notes_on_the_results": {"doubts": ["For S in place of Co, with one Co vacancy, at the boundary: its route along [33-2] passes a form with an atom on another element's site, and such routes weren't sought systematically.", "For S in place of Co, with one Co vacancy, in the perfect crystal: its route in any direction passes a form with an atom on another element's site, and such routes weren't sought systematically."]}, "run_times": ["search for forms and paths on the learned potential PET-MAD, 2 runs (179 atoms): 768 to 15,702 s each on 16 vCPUs (AMD EPYC).", "r²SCAN relaxations of forms, paths and saddles in the DFT code, 93 runs (95 to 179 atoms): 90 to 8,017 s each on 8 vCPUs (AMD EPYC, AMD EPYC 9755, Intel Xeon).", "search for forms and paths on the learned potential PET-MAD, 21 runs (95 to 179 atoms): 4 to 4,247 s each on 8 vCPUs (AMD EPYC, Intel Xeon).", "r²SCAN relaxations of forms, paths and saddles in the DFT code (179 atoms): 3,600 s on 32 vCPUs (Intel Xeon 6975P-C).", "r²SCAN single point, with a search for lower electronic states, in the DFT code, 14 runs (179 to 324 atoms): 55 to 89 s each on one H100.", "PBEsol stresses of the perfect crystal, for its lattice, in the DFT code (3 atoms): 6 s on 16 vCPUs (AMD EPYC).", "PBEsol single point, with a search for lower electronic states, in the DFT code, 4 runs (179 to 180 atoms): 23 to 26 s each on one H100.", "RPBE stresses of the perfect crystal, for its lattice, in the DFT code (3 atoms): 6 s on 16 vCPUs (AMD EPYC).", "RPBE single point, with a search for lower electronic states, in the DFT code, 3 runs (179 atoms): 24 to 32 s each on one H100.", "RPBE single point, with a search for lower electronic states, in the DFT code (180 atoms): 26 s on one H200.", "r²SCAN single point, with a search for lower electronic states, in the DFT code, 8 runs (95 to 96 atoms): 340 to 913 s each on 8 vCPUs (AMD EPYC, Intel Xeon).", "PBEsol single point, with a search for lower electronic states, in the DFT code, 4 runs (95 to 96 atoms): 149 to 361 s each on 8 vCPUs (AMD EPYC, Intel Xeon).", "RPBE single point, with a search for lower electronic states, in the DFT code, 4 runs (95 to 96 atoms): 137 to 391 s each on 8 vCPUs (AMD EPYC).", "r²SCAN relaxation (95 atoms): 61 s on 8 vCPUs (AMD EPYC).", "r²SCAN relaxation (323 atoms): 16 s on one H100."]}